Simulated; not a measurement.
{"formula": "Sc4PdIn12", "space_group": "Im-3m", "property": "Bader charges", "method": {"name": "r²SCAN, with Bader's analysis of the density", "program": "our DFT code", "known_error": "In our tests on over 100 crystals, our DFT code's and VASP's mean charges of an element differed by 0.01 e in the median, and by about 0.3 e at most, in perchlorates, where our DFT code's match a calculation with all the electrons."}, "notes": ["Sites are numbered by element in the order of the structure's list, and are given only where an element's atoms differ by 0.05 e or more.", "A Bader charge is not an oxidation state: in a salt it's usually smaller, and in an alloy it also counts how the atoms share the space.", "Our own script averages the atoms' charges, and gives any maximum of the density on a bond between two like atoms of a non-metal or metalloid to those atoms.", "Electrons between the atoms, as in an electride, count as an atom's unless the density has a maximum there."], "values": {"mean_charges_e": {"Sc": 1.4, "Pd": -0.88, "In": -0.39}, "charges_of_unlike_sites_e": {"In1": -0.45, "In2": -0.34}, "mean_basin_volumes_Å3": {"Sc": 14.1, "Pd": 20.8, "In": 25.7}}, "structure": {"cell": {"a": 9.174}, "sites": [["Sc", "8c", 0.25, 0.25, 0.25], ["Pd", "2a", 0, 0, 0], ["In", "12d", 0.25, 0, 0.5], ["In", "12e", 0.2838, 0, 0]], "relaxed_in": "r²SCAN", "starting_structure": "a guess, made by putting other elements into a known structure and scaling its cell"}, "ground_state": {"method": "r²SCAN", "program": "our DFT code", "energy_above_hull_meV_per_atom": 79, "magnetic_order": "none"}, "run_times": {"this_property": ["Our DFT code, r²SCAN single point with Bader charges (17 atoms, 7×7×7 k-mesh): 36 s on 4 vCPUs (AMD EPYC)."]}}